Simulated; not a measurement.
{"formula": "Ca5Sb3F", "space_group": "I4/mcm", "property": "phonon spectrum", "method": {"name": "harmonic phonons by finite displacements in r²SCAN+rVV10", "program": "The DFT code for the forces and phonopy 4.13 for the interpolation, with our own scripts for the force constants and sums", "known_error": "In our tests of r²SCAN on insulators without moments, the highest optical frequency at Γ, without any longitudinal shift, was typically 1.3% from the measured one (91 crystals) and the entropy at 298 K 1.2% (62), with nine in ten within about 6 and 4%, but one soft polar mode was 30% too low."}, "notes": ["The force constants are from frozen waves at 4 distinct wavevectors, on a superlattice that is at least 16 Å across.", "The LO–TO splitting is from Born charges and ε∞ found by perturbation theory with r²SCAN.", "The optical frequencies at Γ are without the shift of the longitudinal modes.", "The sums over the modes are given whether or not the crystal survives to each temperature, and leave out anharmonicity and thermal expansion.", "An instability between the calculated wavevectors could be missed, as could a weak one to a uniform strain.", "The Debye temperature is that of a Debye spectrum with the same mean frequency, and can lie far from the usual one, which rests on the sound waves.", "The dispersion's lines are in the reciprocal axes of the conventional cell, and run from Γ up to the wave that doubles the primitive cell. A point with * is interpolated, which is least sure for the lowest branches, and can make a real mode imaginary. At ζ = 0 the longitudinal modes have their shift for that direction.", "Wavevectors q are in the reciprocal axes of the conventional cell.", "The values leave out spin–orbit coupling.", "The remaining notes are on the crystal's structure and ground state.", "Without spin–orbit coupling, a narrow gap in r²SCAN+rVV10 of a compound of Sb, Te, Hg or Tl can be too wide as well as too narrow.", "With spin–orbit coupling a gap in r²SCAN+rVV10 is usually too narrow, so it needn't be nearer the real one than the gap without."], "values": {"has_imaginary_modes": false, "highest_frequency_cm-1": 333, "optical_frequencies_at_gamma_cm-1": [54, 54, 70, 70, 75, 75, 79, 82, 89, 91, 91, 94, 94, 102, 104, 106, 124, 124, 124, 124, 128, 128, 128, 131, 140, 140, 141, 141, 148, 149, 168, 168, 181, 181, 192, 194, 197, 197, 199, 205, 220, 221, 221, 268, 268, 273, 274, 274, 278, 306, 309], "highest_longitudinal_frequency_at_gamma_cm-1": 330, "frequencies_at_zone_boundary_cm-1": {"q = (1/2, 0, 1/2)": [45, 45, 60, 60, 70, 70, 76, 76, 85, 85, 87, 87, 91, 91, 98, 98, 103, 103, 110, 110, 116, 116, 119, 119, 126, 126, 136, 136, 139, 139, 160, 160, 162, 162, 176, 176, 181, 181, 194, 194, 205, 205, 207, 207, 216, 216, 271, 271, 273, 273, 281, 281, 313, 313], "q = (1/2, 1/2, 0)": [46, 59, 59, 60, 68, 68, 77, 80, 82, 83, 87, 88, 93, 94, 99, 101, 101, 104, 106, 108, 110, 110, 113, 120, 120, 135, 139, 139, 140, 142, 149, 166, 166, 168, 169, 171, 185, 192, 196, 197, 198, 198, 201, 207, 214, 227, 267, 272, 273, 273, 282, 286, 308, 319], "q = (0, 0, 1)": [53, 53, 55, 63, 63, 72, 72, 83, 84, 89, 91, 91, 92, 96, 106, 106, 106, 106, 115, 116, 116, 118, 118, 118, 120, 120, 124, 130, 149, 150, 153, 153, 158, 174, 176, 176, 176, 181, 181, 196, 201, 201, 206, 206, 207, 207, 269, 271, 271, 277, 277, 286, 309, 333]}, "dispersion_cm-1": {"(ζ, 0, 0)": {"ζ = 0": [0, 0, 0, 54, 54, 70, 75, 75, 79, 80, 82, 89, 91, 91, 94, 94, 102, 104, 106, 124, 124, 124, 124, 128, 128, 129, 131, 140, 141, 141, 148, 149, 162, 167, 175, 181, 181, 192, 194, 197, 199, 205, 205, 220, 221, 223, 268, 268, 273, 274, 278, 290, 306, 309], "ζ = 1/2*": [47, 52, 55, 65, 68, 74, 76, 77, 78, 79, 88, 89, 91, 94, 95, 97, 104, 104, 110, 112, 112, 114, 119, 121, 122, 123, 133, 140, 145, 148, 157, 157, 158, 168, 168, 177, 181, 189, 189, 200, 200, 202, 202, 209, 216, 222, 268, 270, 273, 277, 279, 285, 307, 317], "ζ = 1": [53, 53, 55, 63, 63, 72, 72, 83, 84, 89, 91, 91, 92, 96, 106, 106, 106, 106, 115, 116, 116, 118, 118, 118, 120, 120, 124, 130, 149, 150, 153, 153, 158, 174, 176, 176, 176, 181, 181, 196, 201, 201, 206, 206, 207, 207, 269, 271, 271, 277, 277, 286, 309, 333]}, "(ζ, ζ, 0)": {"ζ = 0": [0, 0, 0, 54, 54, 70, 75, 75, 79, 80, 82, 89, 91, 91, 94, 94, 102, 104, 106, 124, 124, 124, 124, 128, 128, 129, 131, 140, 141, 141, 148, 149, 162, 167, 175, 181, 181, 192, 194, 197, 199, 205, 205, 220, 221, 223, 268, 268, 273, 274, 278, 290, 306, 309], "ζ = 1/4*": [37, 37, 50, 57, 58, 70, 70, 79, 81, 86, 88, 89, 92, 93, 95, 95, 102, 106, 106, 111, 113, 115, 118, 119, 123, 134, 138, 138, 141, 143, 144, 164, 166, 168, 175, 179, 184, 186, 193, 195, 197, 200, 203, 213, 224, 226, 270, 270, 271, 273, 277, 289, 307, 313], "ζ = 1/2": [46, 59, 59, 60, 68, 68, 77, 80, 82, 83, 87, 88, 93, 94, 99, 101, 101, 104, 106, 108, 110, 110, 113, 120, 120, 135, 139, 139, 140, 142, 149, 166, 166, 168, 169, 171, 185, 192, 196, 197, 198, 198, 201, 207, 214, 227, 267, 272, 273, 273, 282, 286, 308, 319]}, "(0, 0, ζ)": {"ζ = 0": [0, 0, 0, 54, 54, 70, 70, 75, 75, 79, 82, 89, 91, 93, 94, 94, 102, 104, 106, 124, 124, 124, 128, 128, 128, 131, 131, 140, 140, 141, 141, 148, 167, 167, 181, 181, 181, 192, 194, 197, 197, 200, 205, 220, 221, 221, 268, 268, 273, 274, 274, 278, 309, 330], "ζ = 1/2*": [33, 33, 50, 64, 66, 66, 69, 69, 80, 80, 85, 91, 92, 96, 96, 96, 111, 113, 113, 114, 114, 119, 124, 124, 125, 130, 131, 131, 133, 148, 149, 149, 171, 171, 181, 181, 181, 182, 184, 196, 202, 202, 207, 212, 212, 213, 270, 270, 274, 276, 276, 280, 309, 331], "ζ = 1": [53, 53, 55, 63, 63, 72, 72, 83, 84, 89, 91, 91, 92, 96, 106, 106, 106, 106, 115, 116, 116, 118, 118, 118, 120, 120, 124, 130, 149, 150, 153, 153, 158, 174, 176, 176, 176, 181, 181, 196, 201, 201, 206, 206, 207, 207, 269, 271, 271, 277, 277, 286, 309, 333]}}, "density_of_states": {"bin_width_cm-1": 20, "percent_of_modes": [0, 1, 5, 10, 14, 14, 9, 7, 7, 8, 9, 1, 0, 9, 2, 3, 1]}, "mean_frequency_cm-1": 152, "mean_frequency_by_element_cm-1": {"Ca": 163, "Sb": 100, "F": 254}, "debye_temperature_of_the_mean_frequency_K": 291, "widest_gap_cm-1": 40, "branch_groups": [{"branches": 46, "range_cm-1": [0, 227], "kinetic_energy_percent": {"Ca": 57, "Sb": 39}}, {"branches": 6, "range_cm-1": [267, 290], "kinetic_energy_percent": {"Ca": 54, "F": 44}}, {"branches": 2, "range_cm-1": [306, 333], "kinetic_energy_percent": {"F": 78, "Ca": 21}}], "zero_point_energy_meV_per_atom": 28.2, "vibrational_free_energy_meV_per_atom": {"50 K": 28, "100 K": 23, "200 K": 1, "298 K": -31, "600 K": -174, "1000 K": -424}, "vibrational_entropy_J_per_K_mol_atoms": {"50 K": 4.4, "100 K": 13.3, "200 K": 27.2, "298 K": 36.4, "600 K": 53.3, "1000 K": 65.9}, "isochoric_heat_capacity_J_per_K_mol_atoms": {"50 K": 8.7, "100 K": 17.0, "200 K": 22.3, "298 K": 23.7, "600 K": 24.6, "1000 K": 24.8}, "isochoric_specific_heat_at_298_K_J_per_g_K": 0.364, "mean_on_site_force_constant_N_per_m": {"Ca": 71, "Sb": 83, "F": 77}, "rms_displacement_along_one_axis_at_298_K_Å": {"Ca": 0.113, "Sb": 0.099, "F": 0.104}, "rms_displacement_along_one_axis_at_0_K_Å": {"Ca": 0.056, "Sb": 0.04, "F": 0.063}, "rms_displacement_by_axis_at_298_K_Å": {"Ca": {"c": 0.113, "perpendicular to c": 0.113}, "Sb": {"c": 0.102, "perpendicular to c": 0.097}, "F": {"c": 0.092, "perpendicular to c": 0.109}}}, "structure": {"cell": {"a": 8.442, "c": 13.827}, "sites": [["Ca", "4c", 0, 0, 0], ["Ca", "16l", 0.148, 0.648, 0.1411], ["Sb", "4a", 0, 0, 0.25], ["Sb", "8h", 0.3438, 0.8438, 0], ["F", "4b", 0, 0.5, 0.25]], "relaxed_in": "r²SCAN+rVV10", "starting_structure": "a guess, made by putting other elements into another crystal's structure, and relaxing or resizing it with learned potentials"}, "ground_state": {"method": "r²SCAN+rVV10", "program": "dft", "energy_above_hull_meV_per_atom": 0, "magnetic_order": "none"}, "notes_on_the_results": {"notes": ["The zone's boundary is listed only where a wave doubles the cell. The softest mode there has 64% of its kinetic energy on Sb and 34% on Ca."]}, "run_times": {"this_property": ["r²SCAN+rVV10 single point, 42 runs: from 14 s (18 atoms, 128 k-points) to 83 s (36 atoms, 64 k-points) on 16 vCPUs (AMD EPYC), summing to 43 min.", "r²SCAN DFPT permittivity and Born charges with their ground state (18 atoms, 75 k-points, 7×7×7 k-mesh for the density and further k-points of its own for the field's response): 2.5 min on 16 vCPUs (AMD EPYC).", "phonopy, phonon spectrum and thermal properties from given force constants (18 atoms): 3 s on 4 vCPUs (AMD EPYC).", "phonopy, phonon density of states from given force constants (18 atoms): 2 s on 4 vCPUs (AMD EPYC).", "phonopy, phonon dispersion from given force constants (18 atoms): 2 s on 4 vCPUs (AMD EPYC).", "Together these used 12 vCPU-hours."]}}